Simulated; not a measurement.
{"formula": "Ba5Ru3O12", "space_group": "Pnma", "property": "magnetic ground state among collinear orders", "method": {"name": "r²SCAN", "program": "dft", "known_error": "On insulators without a U in our tests, it told rightly whether a magnet has a net moment or is an antiferromagnet in 124 of 135, missed measured ordered moments by 0.4 μB on average, and gave an order to 9 of 22 that really have none. Its competing phases and elements may have used any of our builds. Put on one zero, their energies agreed within 0.13 meV per atom in nine of ten, but about one magnetic run in fifty ended in another state."}, "notes": ["The moments are spins alone, and a site's is that within a sphere whose radius is about 0.4 of its atom's shortest bond. That holds only a third to three quarters of a 4d or 5d ion's spin.", "A label such as Ru1 counts that element's sites, in the structure's order."], "caution": "Some of these results are doubtful; see the notes after them.", "values": {"magnetic_order": "antiferromagnetic", "kind_of_order_is_decided_in_this_method": true, "net_moment_μB_per_formula_unit": 0.0, "site_moments_μB": {"Ru1": [1.35, -1.35], "Ru2": [0.84, -0.84], "Ru3": [1.21, -1.21], "O1": [0.07, -0.07], "O2": [0.15, -0.15], "O3": [0.19, -0.19], "O4": [0.05, -0.05], "O5": [0.2, -0.2], "O6": [0.21, -0.21], "O7": [0.03, -0.03], "O8": [0.04, -0.04]}, "list_of_orders_from_another_structure_or_filling": [{"order": "the ground state's order (spins opposed in all of the Ru2–Ru3 pairs at 2.42 Å, all of the Ru1–Ru1 pairs at 5.85 Å, none at 5.90 Å, all of the Ru1–Ru3 pairs at 5.93 Å and none of the Ru3–Ru3 pairs at 6.30 Å)", "energy_meV_per_magnetic_atom": -48}, {"order": "spins opposed in all of the Ru2–Ru3 pairs at 2.42 Å, half of the Ru1–Ru1 pairs at 5.85 Å, all at 5.90 Å, half of the Ru1–Ru3 pairs at 5.93 Å and all of the Ru3–Ru3 pairs at 6.30 Å", "energy_meV_per_magnetic_atom": -47}, {"order": "spins opposed in all of the Ru2–Ru3 pairs at 2.42 Å, half of the Ru1–Ru1 pairs at 5.85 Å, all at 5.90 Å, half of the Ru1–Ru3 pairs at 5.93 Å and none of the Ru3–Ru3 pairs at 6.30 Å", "energy_meV_per_magnetic_atom": -47}, {"order": "parallel spins", "energy_meV_per_magnetic_atom": 0}]}, "structure": {"cell": {"a": 10.93, "b": 5.883, "c": 19.743}, "sites": [["Ba", "4c", 0.0255, 0.25, 0.0734], ["Ba", "4c", 0.0447, 0.25, 0.6763], ["Ba", "4c", 0.1841, 0.25, 0.8694], ["Ba", "4c", 0.1986, 0.25, 0.2453], ["Ba", "4c", 0.3873, 0.25, 0.0301], ["Ru", "4c", 0.1938, 0.25, 0.4301], ["Ru", "4c", 0.2838, 0.25, 0.5573], ["Ru", "4c", 0.3784, 0.25, 0.6727], ["O", "4c", 0.1086, 0.25, 0.5231], ["O", "4c", 0.2815, 0.25, 0.7522], ["O", "4c", 0.3089, 0.25, 0.3597], ["O", "4c", 0.4637, 0.25, 0.5802], ["O", "8d", 0.0177, 0.5205, 0.205], ["O", "8d", 0.0965, 0.0164, 0.3954], ["O", "8d", 0.1924, 0.5258, 0.9836], ["O", "8d", 0.2429, 0.5158, 0.1295]], "relaxed_in": "r²SCAN", "starting_structure": "a guess, made by putting other elements into another crystal's structure, and relaxing or resizing it with learned potentials"}, "ground_state": {"method": "r²SCAN", "program": "dft", "energy_above_hull_meV_per_atom": 0}, "notes_on_the_results": {"notes": ["By their coarse meshes of k-points, the list's energies can be several meV off.", "The runs in the list of orders had another structure, spin state or filling of the orbitals than the ground state, so their energies don't measure the coupling of its spins.", "Spins are opposed in all of the Ru2–Ru3 pairs at 2.50 Å and in all of the Ru1–Ru2 pairs at 2.70 Å.", "This is the lowest state found from 69 collinear starts. The list's distances and energies, per Ru, are from rougher runs with fewer k-points, on the structure to which parallel spins first relaxed. With the two compared states relaxed and with the full k-points, this state lies 29 meV per Ru below parallel spins. The list leaves out further states, from −44 up.", "Parallel spins gain 30 meV per Ru when they are relaxed from the opposed order's symmetrised structure, with the net moment held at 32 μB in the primitive cell, instead of the 24.0 that they had reached freely. That shifts atoms by up to 0.09 Å, and the gain includes any tilts or other moves that come with it. The comparison of the orders is with that state.", "Without a U, the gap in r²SCAN of a compound with moments on an open d shell can be several times too narrow.", "The ground state leaves out spin–orbit coupling, which is strong on Ru, and can change or remove the moments, and with them the order and any gap."]}}